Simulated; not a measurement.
{"material": "Cmcm YSi(010) on Pna2₁ ZnCl₂(010)", "family": "metals on semiconductors and insulators", "design": {"substrate": "ZnCl2", "film": "YSi", "fit": 1}, "method": "One abrupt interface between two stoichiometric slabs in vacuum, at 0 K, with the film strained to the substrate. Indices are on the axes of each space group's standard setting. Each crystal was relaxed beforehand in r²SCAN+rVV10 in VASP. The learned potential PET-MAD ranked its faces and endings, and with D3 chose the arrangement, and but for magnetic metals and some other magnets set the film's thinning and inner displacements and each slab's far face, which DFT holds as they are. r²SCAN+rVV10 in our DFT code (PAW, 480 eV, dipole correction) relaxed up to 6 Å on each side of the interface, and the same atoms of each slab alone, for up to three pairs of endings. The values are those of the pair with the highest work of separation less the cost of its two cuts, which is the potential's less what the bare slabs gain in DFT. Band edges are those of the unstrained bulk crystals in HSE06, plus any spin–orbit shift from r²SCAN in VASP, lined up by the atoms' potentials in each slab's middle, and followed to the interface along any field there.", "check_against_measurements": {"summary": "The barriers were compared with published measurements on 249 pairs, whatever face was measured and with a pair's two barriers related by its measured gap, and were 0.45 eV off for electrons and 0.53 for holes (root mean square), with the largest misses on wide gaps. Their differences between two substrates under one metal beat predicting none, though for electrons only narrowly without the gaps of over 5 eV, but those between two metals on one substrate didn't: they were 0.44 eV off against 0.38, though 70% of those measured at 0.2 eV or more had the right sign. The works were compared with those of 62 pairs, mostly from liquid drops on ceramics or glass and then raised by 28% (the median by which the solid metals' calculated surface energies exceed their liquids' measured surface tensions), and were 0.76 J/m² too high on average, most of all on nitrides, SiC and diamond, and their differences were worse than predicting none (1.04 against 0.54 J/m²). The dipole is unchecked. Where two metals' barriers were calculated to differ by 0.65 eV or more, the measured difference was typically a third of that, so a ranking of metals is the calculation's, and may not hold in real contacts. The 25 electron barriers that were calculated at 0.6 eV or less, with 1.5 eV or more for holes, were 0.5 eV too low on average. About a fifth of the library was added after this comparison: most of its magnets, ordered alloys and semimetals, every crystal of over 24 atoms, and those with Pr, Nd or a noble gas. Eleven electron barriers with those metals, seven of them Cr's, were then 0.77 eV off, or 0.43 without Cr on BN, which was 2.2 eV too low. Three more were stopped unfinished.", "properties": {"electron barrier": {"bar": "missed, with an error in a change of substrate of 0.63 eV, against a bar of 0.40 and 1.31 for predicting no change", "least_change_taken_as_resolved": "0.65 eV"}, "hole barrier": {"bar": "missed, with an error in a change of substrate of 0.80 eV, against a bar of 0.40 and 1.71 for predicting no change", "least_change_taken_as_resolved": "0.8 eV"}}, "failed": {"a barrier's change between two metals on one substrate": "an error of 0.44 eV, against a bar of 0.40 and 0.38 for predicting no change", "work of separation": "an error in a change of 1.04 J/m², against a bar of 0.45 and 0.54 for predicting no change"}}, "known_limit": "Against measurements of liquid metals on crystals with a gap, this method's works of separation did worse than predicting no change. They are those of ideal, clean faces, and can be many times the measured ones, above all on diamond, SiC and nitrides.", "warnings": ["Nothing tests how far the two crystals would react in time, or whether this interface could be grown. Other faces, endings or oxygen contents can give very different values."], "caution": "Some of these results are doubtful; see the notes after them.", "substrate": {"formula": "ZnCl2", "space_group": "Pna2_1", "lattice_lengths_A": [6.367, 7.531, 6.056], "face": "(010)", "cells_in_the_ending": 1, "outer_planes_before_relaxing": "ZnCl₂, ZnCl₂ at 1.9 Å", "on_the_relaxed_bare_face": "each element's outermost atom lies at a depth of 0.0 Å for Cl and 0.8 Å for Zn", "hse06_gap_eV": 5.57, "r2scan_rvv10_gap_without_spin_orbit_coupling_eV": 4.61, "spin_orbit_coupling_included": true, "bare_ionisation_energy_eV": 9.08, "bare_electron_affinity_eV": 3.51}, "film": {"formula": "YSi", "space_group": "Cmcm", "lattice_lengths_A": [4.276, 10.526, 3.837], "face": "(010)", "cells_in_the_ending": 1, "outer_planes_before_relaxing": "Y, Si at 0.7 Å, Si at 2.3 Å, Y at 3.0 Å", "on_the_relaxed_bare_face": "each element's outermost atom lies at a depth of 0.0 Å for Y and 0.6 Å for Si", "note": "The lattice lengths are the unstrained crystal's, and the bare levels the strained film's.", "bare_work_function_eV": 2.48}, "fit": "7 cells of YSi(010) on 3 of ZnCl₂(010), with [102] along [101], in 115.7 Å² and 174 atoms; the film is strained by +3.6% and −2.8% in the plane and +0.0% along its normal", "values": {"electron_barrier_eV": 1.22, "hole_barrier_eV": 4.34, "work_of_separation_J_per_m2": 1.37, "shortest_distance_across_A": 2.37, "interface_dipole_eV": -2.25}, "standard_errors": {"electron_barrier_eV": 0.1, "hole_barrier_eV": 0.1, "interface_dipole_eV": 0.12, "shortest_distance_across_A": 0.13}, "definitions": {"electron_barrier_eV": "The substrate's conduction edge less the Fermi level.", "hole_barrier_eV": "The Fermi level less the substrate's valence edge.", "work_of_separation_J_per_m2": "The energy to part the interface into two relaxed slabs, with the film still strained.", "shortest_distance_across_A": "The shortest distance between an atom of the substrate and one of the film.", "interface_dipole_eV": "How far joining raises the film's levels against the substrate's, from where a common vacuum level puts them.", "standard_errors": "Rough allowances for tied endings, a field in a slab, charge in r²SCAN's bands or a semimetal's gap on the k-mesh. They aren't statistical, and leave out the method's own error."}, "search": ["the learned potential PET-MAD, with D3's dispersion, relaxed 32 placings of 2 pairs of endings, and has a work of separation of 1.45 J/m² for this one", "ZnCl₂ ends, before relaxing and in one cell of its face, in ZnCl₂, ZnCl₂ at 1.9 Å", "YSi ends, before relaxing and in one cell of its face, in Y, Si at 0.7 Å, Si at 2.3 Å, Y at 3.0 Å"], "other_endings": ["in the same DFT with ZnCl₂ ending in another arrangement of the same planes, which ranks 0.01 J/m² behind: electron barrier 1.42 eV, hole barrier 4.15 eV, dipole −2.49 eV and work of separation 1.37 J/m², with a bare ionisation energy of 9.12 eV for ZnCl₂ and Y–Cl nearest across (its joined cell's furthest atom, of Zn, moved 3.19 Å; less sure, for a rearranged joined cell and the start of a reaction or of mixing)", "another pair of endings ties with the first, in this ranking or in the potential's alone, so its values could have come first"], "bonding": "shortest distance across 2.37 Å (Si–Zn, the film's atom first); contacts within 1.17 times their covalent radii and 0.7 Å of both atoms' shortest: Si–Zn 0.9 per nm² at 2.37 Å, Y–Cl 11.2 per nm² at 2.58–3.03 Å, Y–Zn 4.3 per nm² at 2.91–3.20 Å", "structure": {"cell_A": [[6.056, 6.367, 0.0], [-12.112, 6.367, 0.0], [0.0, 0.0, 46.08]], "symbols": "Cl Cl Zn Zn Cl Cl Cl Cl Zn Zn Cl Cl Cl Cl Zn Zn Cl Cl Cl Cl Zn Zn Cl Cl Cl Cl Zn Zn Cl Cl Cl Cl Zn Zn Cl Cl Cl Cl Zn Zn Cl Cl Cl Cl Zn Zn Cl Cl Cl Cl Zn Zn Cl Cl Cl Cl Zn Zn Cl Cl Cl Cl Zn Zn Cl Cl Cl Cl Zn Zn Cl Cl Cl Cl Zn Zn Cl Cl Cl Cl Zn Zn Cl Cl Cl Cl Zn Zn Cl Cl Y Si Si Y Y Si Si Y Y Si Si Y Y Si Si Y Y Si Si Y Y Si Si Y Y Si Si Y Y Si Si Y Y Si Si Y Y Si Si Y Y Si Si Y Y Si Si Y Y Si Si Y Y Si Si Y Y Si Si Y Y Si Si Y Y Si Si Y Y Si Si Y Y Si Si Y Y Si Si Y Y Si Si Y", "substrate_atoms": 90, "positions_from_the_learned_potential_A": [[-2.13, 9.2, 6.51], [-5.19, 6.83, 6.75], [-3.11, 7.51, 7.27], [-6.05, 5.84, 8.61], [-8.32, 5.9, 8.61], [-5.28, 10.08, 8.71], [-5.29, 6.89, 10.5], [-2.28, 9.09, 10.56], [0.0, 9.03, 10.56], [-3.04, 10.09, 12.45], [-5.31, 10.02, 12.46], [-8.33, 5.86, 12.47], [-2.27, 9.04, 14.32], [-5.31, 6.83, 14.32], [-3.04, 6.91, 14.34], [-6.07, 5.83, 16.22], [-8.34, 5.9, 16.23], [-5.3, 10.06, 16.24], [-5.3, 6.88, 18.08], [-2.28, 9.09, 18.09], [-0.01, 9.01, 18.1], [-3.16, 10.22, 19.85], [-5.42, 10.07, 20.0], [-8.7, 6.04, 20.31], [-2.34, 9.2, 21.71], [-5.14, 6.76, 21.66], [-2.92, 7.05, 21.77], [-5.56, 7.31, 23.87], [-8.53, 6.04, 24.14], [-5.27, 10.51, 24.0], [-8.19, 9.2, 6.51], [-11.25, 6.83, 6.75], [-9.16, 7.51, 7.27], [-6.05, 12.21, 8.61], [3.79, 5.9, 8.61], [0.78, 3.71, 8.71], [-11.35, 6.89, 10.5], [-8.33, 9.09, 10.56], [-6.06, 9.03, 10.56], [3.02, 3.72, 12.45], [0.74, 3.65, 12.46], [3.78, 5.86, 12.47], [-8.33, 9.04, 14.32], [-11.37, 6.83, 14.32], [-9.1, 6.91, 14.34], [-6.07, 12.2, 16.22], [3.77, 5.9, 16.23], [0.75, 3.69, 16.24], [-11.36, 6.88, 18.08], [-8.34, 9.09, 18.09], [-6.07, 9.01, 18.1], [3.06, 3.49, 20.05], [0.79, 3.45, 20.11], [3.7, 5.68, 20.14], [-8.35, 9.02, 22.07], [0.72, 1.03, 23.31], [-9.43, 7.0, 22.23], [-1.96, 2.66, 23.89], [3.33, 5.61, 23.98], [0.07, 4.21, 24.14], [-2.13, 2.83, 6.51], [0.87, 6.83, 6.75], [2.95, 7.51, 7.27], [0.01, 5.84, 8.61], [-2.26, 5.9, 8.61], [-5.28, 3.71, 8.71], [0.76, 6.89, 10.5], [-2.28, 2.72, 10.56], [0.0, 2.66, 10.56], [-3.04, 3.72, 12.45], [-5.31, 3.65, 12.46], [-2.27, 5.86, 12.47], [-2.27, 2.67, 14.32], [0.74, 6.83, 14.32], [3.02, 6.91, 14.34], [-0.01, 5.83, 16.22], [-2.28, 5.9, 16.23], [-5.3, 3.69, 16.24], [0.75, 6.88, 18.08], [-2.28, 2.72, 18.09], [-0.01, 2.64, 18.1], [-3.04, 3.76, 19.92], [-5.28, 3.71, 19.99], [-1.91, 5.68, 20.32], [-2.02, 2.28, 21.55], [0.77, 7.43, 22.33], [2.74, 6.6, 21.91], [-4.5, 2.41, 24.42], [-2.2, 6.64, 24.0], [-6.38, 3.77, 24.03], [-5.94, 7.37, 39.57], [-7.67, 9.64, 38.99], [-8.1, 7.82, 37.4], [2.28, 3.73, 36.71], [-8.1, 7.82, 34.41], [-5.5, 9.19, 33.74], [-10.26, 8.28, 32.13], [-7.67, 9.64, 31.46], [-5.95, 7.36, 29.16], [-7.68, 9.63, 28.53], [-8.15, 7.92, 26.91], [2.18, 3.82, 25.94], [-10.26, 8.28, 39.57], [0.12, 4.18, 38.99], [-0.31, 2.36, 37.4], [-2.04, 4.64, 36.71], [-0.31, 2.36, 34.41], [2.28, 3.73, 33.74], [-2.48, 2.82, 32.13], [0.12, 4.18, 31.46], [-10.27, 8.27, 29.09], [0.13, 4.17, 28.4], [-0.31, 2.26, 26.91], [-1.98, 4.68, 26.06], [-2.48, 2.82, 39.57], [-4.21, 5.09, 38.99], [-4.64, 3.27, 37.4], [-6.37, 5.55, 36.71], [-4.64, 3.27, 34.41], [-2.04, 4.64, 33.74], [-6.8, 3.73, 32.13], [-4.21, 5.09, 31.46], [-2.46, 2.83, 29.13], [-4.19, 5.11, 28.56], [-4.59, 3.3, 26.97], [-6.39, 5.56, 26.1], [-6.8, 3.73, 39.57], [-8.53, 6.0, 38.99], [-2.91, 10.55, 37.4], [-10.69, 6.46, 36.71], [-2.91, 10.55, 34.41], [-6.37, 5.55, 33.74], [-5.07, 11.0, 32.13], [-8.53, 6.0, 31.46], [-6.8, 3.74, 29.12], [-8.55, 6.02, 28.41], [-2.93, 10.49, 26.98], [-10.76, 6.29, 25.81], [-5.07, 11.0, 39.57], [-0.75, 0.54, 38.99], [-7.24, 11.46, 37.4], [3.15, 7.36, 36.71], [-7.24, 11.46, 34.41], [-10.7, 6.46, 33.74], [2.71, 5.55, 32.13], [-0.75, 0.55, 31.46], [-5.07, 11.01, 29.14], [-0.76, 0.53, 28.52], [-7.24, 11.43, 27.01], [3.19, 7.33, 26.19], [2.71, 5.55, 39.57], [0.98, 7.82, 38.99], [0.55, 6.0, 37.4], [-1.18, 8.27, 36.71], [0.55, 6.0, 34.41], [3.15, 7.37, 33.74], [-1.61, 6.46, 32.13], [0.98, 7.82, 31.46], [2.7, 5.53, 29.14], [1.01, 7.84, 28.51], [0.57, 6.09, 26.94], [-1.17, 8.31, 26.04], [-1.61, 6.46, 39.57], [-3.34, 8.73, 38.99], [-3.78, 6.91, 37.4], [-5.5, 9.18, 36.71], [-3.77, 6.91, 34.41], [-1.18, 8.28, 33.74], [-5.94, 7.37, 32.13], [-3.34, 8.73, 31.46], [-1.59, 6.45, 29.12], [-3.34, 8.72, 28.54], [-3.78, 6.9, 27.0], [-5.52, 9.15, 26.17]], "relaxed_positions_A": [[-2.13, 9.2, 6.51], [-5.19, 6.83, 6.75], [-3.11, 7.51, 7.27], [-6.05, 5.84, 8.61], [-8.32, 5.9, 8.61], [-5.28, 10.08, 8.71], [-5.29, 6.89, 10.5], [-2.28, 9.09, 10.56], [0.0, 9.03, 10.56], [-3.04, 10.09, 12.45], [-5.31, 10.02, 12.46], [-8.33, 5.86, 12.47], [-2.27, 9.04, 14.32], [-5.31, 6.83, 14.32], [-3.04, 6.91, 14.34], [-6.07, 5.83, 16.22], [-8.34, 5.9, 16.23], [-5.3, 10.06, 16.24], [-5.3, 6.88, 18.08], [-2.28, 9.09, 18.09], [-0.01, 9.01, 18.1], [-3.14, 10.22, 19.88], [-5.41, 10.07, 19.98], [-8.73, 6.06, 20.23], [-2.32, 9.21, 21.7], [-5.09, 6.77, 21.63], [-2.85, 7.03, 21.81], [-5.61, 7.35, 23.82], [-8.5, 5.88, 24.0], [-5.26, 10.41, 23.94], [-8.19, 9.2, 6.51], [-11.25, 6.83, 6.75], [-9.16, 7.51, 7.27], [-6.05, 12.21, 8.61], [3.79, 5.9, 8.61], [0.78, 3.71, 8.71], [-11.35, 6.89, 10.5], [-8.33, 9.09, 10.56], [-6.06, 9.03, 10.56], [3.02, 3.72, 12.45], [0.74, 3.65, 12.46], [3.78, 5.86, 12.47], [-8.33, 9.04, 14.32], [-11.37, 6.83, 14.32], [-9.1, 6.91, 14.34], [-6.07, 12.2, 16.22], [3.77, 5.9, 16.23], [0.75, 3.69, 16.24], [-11.36, 6.88, 18.08], [-8.34, 9.09, 18.09], [-6.07, 9.01, 18.1], [3.07, 3.53, 20.08], [0.79, 3.49, 20.06], [3.76, 5.68, 20.15], [-8.33, 8.99, 22.04], [0.73, 0.94, 23.26], [-9.41, 6.96, 22.22], [-1.87, 2.85, 23.83], [3.28, 5.72, 23.91], [0.09, 4.16, 23.95], [-2.13, 2.83, 6.51], [0.87, 6.83, 6.75], [2.95, 7.51, 7.27], [0.01, 5.84, 8.61], [-2.26, 5.9, 8.61], [-5.28, 3.71, 8.71], [0.76, 6.89, 10.5], [-2.28, 2.72, 10.56], [0.0, 2.66, 10.56], [-3.04, 3.72, 12.45], [-5.31, 3.65, 12.46], [-2.27, 5.86, 12.47], [-2.27, 2.67, 14.32], [0.74, 6.83, 14.32], [3.02, 6.91, 14.34], [-0.01, 5.83, 16.22], [-2.28, 5.9, 16.23], [-5.3, 3.69, 16.24], [0.75, 6.88, 18.08], [-2.28, 2.72, 18.09], [-0.01, 2.64, 18.1], [-3.07, 3.72, 19.97], [-5.31, 3.78, 19.93], [-2.0, 5.68, 20.21], [-2.08, 2.29, 21.55], [0.59, 7.25, 21.87], [2.62, 6.59, 21.87], [-4.11, 3.4, 24.78], [-2.09, 6.68, 23.97], [-6.26, 3.59, 23.98], [-5.91, 7.33, 39.6], [-7.64, 9.61, 39.02], [-8.07, 7.79, 37.43], [2.31, 3.69, 36.73], [-8.07, 7.79, 34.44], [-5.47, 9.15, 33.76], [-10.23, 8.24, 32.16], [-7.64, 9.61, 31.49], [-5.93, 7.32, 29.16], [-7.66, 9.59, 28.53], [-8.14, 7.85, 26.9], [2.17, 3.79, 25.97], [-10.23, 8.24, 39.6], [0.15, 4.15, 39.02], [-0.28, 2.33, 37.43], [-2.01, 4.6, 36.73], [-0.28, 2.33, 34.44], [2.31, 3.7, 33.76], [-2.44, 2.79, 32.16], [0.15, 4.15, 31.49], [-10.24, 8.23, 29.14], [0.16, 4.14, 28.43], [-0.26, 2.24, 26.89], [-1.86, 4.69, 26.11], [-2.45, 2.79, 39.6], [-4.18, 5.06, 39.02], [-4.61, 3.24, 37.43], [-6.34, 5.51, 36.73], [-4.61, 3.24, 34.44], [-2.01, 4.61, 33.76], [-6.77, 3.7, 32.16], [-4.18, 5.06, 31.49], [-2.42, 2.8, 29.17], [-4.14, 5.1, 28.6], [-4.58, 3.26, 27.1], [-6.37, 5.54, 26.05], [-6.77, 3.7, 39.6], [-8.5, 5.97, 39.02], [-2.88, 10.52, 37.43], [-10.66, 6.42, 36.73], [-2.88, 10.52, 34.44], [-6.34, 5.51, 33.76], [-5.04, 10.97, 32.16], [-8.5, 5.97, 31.49], [-6.77, 3.72, 29.14], [-8.52, 5.98, 28.45], [-2.89, 10.47, 26.98], [-10.69, 6.26, 25.8], [-5.04, 10.97, 39.6], [-0.72, 0.51, 39.02], [-7.2, 11.43, 37.43], [3.18, 7.33, 36.73], [-7.2, 11.43, 34.44], [-10.66, 6.42, 33.76], [2.75, 5.51, 32.16], [-0.71, 0.51, 31.49], [-5.05, 10.97, 29.15], [-0.73, 0.5, 28.51], [-7.22, 11.4, 26.97], [3.21, 7.29, 26.19], [2.75, 5.52, 39.6], [1.01, 7.79, 39.02], [0.58, 5.97, 37.43], [-1.15, 8.24, 36.73], [0.58, 5.97, 34.44], [3.18, 7.33, 33.76], [-1.58, 6.42, 32.16], [1.02, 7.79, 31.49], [2.74, 5.5, 29.17], [1.04, 7.78, 28.58], [0.61, 6.05, 26.97], [-1.11, 8.29, 26.04], [-1.58, 6.42, 39.6], [-3.31, 8.7, 39.02], [-3.74, 6.88, 37.43], [-5.47, 9.15, 36.73], [-3.74, 6.88, 34.44], [-1.15, 8.24, 33.76], [-5.9, 7.33, 32.16], [-3.31, 8.7, 31.49], [-1.56, 6.43, 29.16], [-3.31, 8.69, 28.54], [-3.75, 6.87, 27.0], [-5.5, 9.11, 26.17]], "largest_force_eV_per_A": 0.072}, "notes_on_the_results": {"warnings": ["The joined cell has rearranged, moving an atom of Zn in ZnCl₂ by 4.5 Å, and another search could end elsewhere.", "The crystals have begun to react or mix, and the values include that. These atoms have lost at least half of their shortest bonds to their own crystal, and are bonded to the other: 1 Zn of ZnCl₂ (from Cl to Y), 5 Cl of ZnCl₂ (from Zn to Y) and 1 Zn of ZnCl₂ (from Cl to Si)."]}, "run_times": ["structure search with the learned potential PET-MAD and D3 (174 atoms): 477 s on 16 vCPUs (AMD EPYC).", "r²SCAN+rVV10 potentials and edges of a bulk crystal in our DFT code (12 atoms): 7 s on 16 vCPUs (AMD EPYC).", "HSE06 band edges of a bulk crystal in our DFT code (12 atoms): 11 s on 16 vCPUs (AMD EPYC).", "r²SCAN+rVV10 relaxation of a slab in our DFT code, 3 runs (90 to 174 atoms): 51 to 456 s each on 16 vCPUs (AMD EPYC, Intel Xeon).", "r²SCAN+rVV10 single point of a slab in our DFT code (174 atoms): 206 s on 60 vCPUs (AMD EPYC).", "r²SCAN+rVV10 single point of a slab in our DFT code, 2 runs (90 atoms): 146 to 149 s each on 16 vCPUs (Intel Xeon).", "r²SCAN+rVV10 relaxation of a slab in our DFT code, 2 runs (84 to 174 atoms): 150 to 4,579 s each on 16 vCPUs (Intel Xeon).", "r²SCAN+rVV10 single point of a slab in our DFT code (84 atoms): 299 s on 16 vCPUs (Intel Xeon).", "r²SCAN+rVV10 single point of a slab in our DFT code (174 atoms): 1,783 s on 60 vCPUs (AMD EPYC)."]}